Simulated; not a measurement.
{"material": "amorphous Ge₃₁As₁₄Si₁₄Se₃₂.₈S₈.₂", "family": "chalcogenide glasses", "design": {"Ge": 31, "As": 14, "Sb": 0, "Si": 14, "Ga": 0, "chalcogens": {"Se": 80, "S": 20}}, "nominal_atomic_percent": {"Ge": 31, "As": 14, "Si": 14, "Se": 32.8, "S": 8.2}, "method": "One small cell of this glass, which a learned potential quenched from the melt. r²SCAN-D3 in the DFT code relaxed the atoms without spin, in a cell whose volume the potential had set, and HSE06 was run on the result. A gap lies between a cell's highest filled and lowest empty levels at Γ. The gap without tail states leaves about four orbitals per hundred atoms out of each band. The formation energy is from the elements' crystals, with no correction. The quench is many orders of magnitude faster than any real melt's, and the glass has no hydrogen or pores, so a deposited film may be denser or lighter. This composition may crystallise or unmix when it is really melted. In tests r²SCAN-D3 lowered the potential's resting cells by 20 to 75 meV/atom, so the potential's structures are approximate.", "check_against_measurements": "None of these values has been checked against measurements.", "atoms_in_the_cell": {"As": 10, "Ge": 24, "S": 6, "Se": 25, "Si": 11}, "shows_crystalline_order": false, "formation_energy_ev_per_atom": -0.142, "r2scan_gap_ev": 0.867, "r2scan_gap_without_tail_states_ev": 1.611, "hse06_gap_ev": 1.182, "hse06_gap_without_tail_states_ev": 2.026, "relaxation": {"converged": true, "steps": 29, "energy_change_ev": -2.483, "largest_force_left_ev_per_angstrom": 0.05}, "structure_from_the_learned_potential": {"cubic_cell_side_angstrom": 12.717, "positions_angstrom": {"As": [[8.234, 11.541, 10.004], [9.446, 11.123, 12.15], [6.756, 0.76, 10.289], [1.564, 8.307, 9.717], [11.213, 10.014, 7.703], [1.035, 5.898, 9.791], [10.998, 12.451, 7.267], [10.849, 7.977, 11.112], [1.713, 8.418, 12.186], [1.491, 5.503, 7.383]], "Ge": [[11.229, 6.802, 4.451], [3.753, 6.729, 4.34], [1.477, 2.271, 3.822], [2.466, 3.276, 7.917], [3.693, 11.599, 8.688], [11.104, 0.145, 11.313], [0.388, 11.531, 11.073], [3.357, 7.24, 6.783], [9.862, 0.585, 9.251], [11.787, 5.296, 6.483], [5.762, 0.135, 8.064], [11.53, 2.765, 3.658], [12.221, 7.939, 0.481], [5.362, 2.235, 6.619], [8.91, 5.547, 1.632], [5.298, 6.048, 7.973], [9.339, 3.03, 8.675], [5.801, 6.278, 11.81], [2.857, 9.782, 7.118], [10.701, 1.844, 0.395], [8.489, 8.545, 12.155], [1.386, 10.699, 0.684], [2.158, 0.275, 10.086], [12.529, 6.292, 2.347]], "S": [[0.499, 11.558, 4.954], [3.965, 10.833, 5.368], [1.198, 2.254, 9.435], [10.576, 6.649, 7.907], [11.253, 0.627, 2.42], [8.498, 0.972, 4.588]], "Se": [[11.912, 10.059, 1.553], [6.023, 11.647, 1.024], [3.735, 5.091, 11.772], [4.559, 10.422, 10.608], [2.516, 3.676, 2.088], [8.253, 4.516, 3.689], [7.169, 11.173, 6.933], [4.718, 4.499, 4.811], [2.918, 1.715, 6.196], [2.677, 9.497, 2.566], [11.219, 4.331, 1.488], [8.281, 1.864, 0.643], [5.16, 7.884, 0.718], [6.247, 7.335, 9.757], [10.998, 3.067, 6.831], [7.567, 4.855, 12.465], [9.667, 10.53, 4.284], [7.446, 5.776, 6.886], [3.495, 1.061, 11.953], [0.477, 8.041, 5.135], [4.764, 3.63, 8.714], [9.158, 7.9, 1.767], [5.973, 7.715, 4.04], [10.609, 4.088, 10.539], [2.573, 0.371, 2.682]], "Si": [[9.023, 12.049, 5.904], [2.396, 11.239, 3.998], [0.524, 9.953, 6.379], [9.36, 12.436, 3.061], [3.158, 6.809, 0.471], [8.188, 12.358, 1.016], [5.214, 12.318, 11.679], [2.238, 5.919, 2.486], [11.386, 6.068, 9.749], [6.639, 5.695, 4.788], [12.232, 9.58, 9.885]]}}, "structure_relaxed_by_dft": {"cubic_cell_side_angstrom": 12.717, "positions_angstrom": {"As": [[8.222, 11.724, 10.014], [9.294, 11.214, 12.195], [6.813, 0.972, 10.335], [1.816, 8.116, 9.802], [11.501, 9.901, 7.673], [1.072, 5.767, 9.878], [11.072, 12.359, 7.364], [10.969, 8.004, 11.184], [1.482, 7.845, 12.248], [1.251, 5.242, 7.495]], "Ge": [[11.239, 7.24, 4.818], [3.584, 6.123, 4.409], [1.177, 2.352, 3.908], [2.111, 2.993, 7.868], [3.914, 11.666, 8.658], [11.261, 12.627, 11.609], [0.593, 11.38, 11.078], [3.002, 6.919, 6.743], [10.096, 0.534, 9.447], [11.658, 5.255, 6.484], [5.847, 0.423, 8.069], [11.24, 2.779, 4.056], [11.585, 8.137, 0.927], [5.359, 2.429, 6.465], [8.977, 5.795, 1.423], [5.045, 5.62, 7.826], [9.439, 2.933, 8.699], [5.821, 6.277, 11.734], [3.347, 9.896, 6.948], [11.239, 1.812, 0.613], [8.53, 8.758, 11.821], [1.386, 10.17, 0.404], [2.275, 0.169, 10.037], [12.359, 6.504, 2.621]], "S": [[0.461, 11.447, 4.893], [4.004, 11.208, 5.11], [0.919, 1.834, 9.349], [10.528, 6.49, 8.055], [11.231, 0.618, 2.828], [8.529, 1.086, 4.868]], "Se": [[11.987, 10.359, 1.563], [5.997, 12.138, 1.143], [3.932, 4.894, 12.09], [4.653, 10.528, 10.698], [2.019, 3.782, 2.103], [8.6, 5.059, 3.67], [7.111, 11.258, 7.092], [4.925, 4.216, 3.668], [2.633, 1.801, 5.907], [2.932, 9.961, 2.221], [11.194, 4.884, 1.17], [8.741, 2.021, 0.463], [5.283, 7.934, 0.623], [6.026, 7.068, 9.518], [11.308, 2.838, 6.746], [7.959, 5.255, 12.043], [9.404, 10.562, 4.376], [7.135, 4.863, 6.701], [3.382, 1.108, 11.953], [0.842, 8.009, 5.299], [4.409, 3.321, 8.719], [9.058, 8.203, 1.539], [5.588, 7.583, 4.467], [10.897, 3.817, 10.53], [2.246, 0.628, 2.582]], "Si": [[8.999, 12.048, 6.108], [2.325, 11.475, 3.868], [0.878, 10.021, 6.454], [9.249, 12.545, 3.251], [3.282, 6.755, 0.564], [8.226, 12.632, 1.084], [5.236, 12.515, 11.676], [2.055, 6.046, 2.496], [11.415, 5.938, 9.911], [6.533, 5.528, 4.557], [12.509, 9.443, 9.836]]}}, "run_times": ["a learned potential's quench at 0.5 K/ps in LAMMPS, 4 melts to a run, 4 runs (399 to 400 atoms): 8,954 to 9,007 s each on 4 vCPUs (AMD EPYC).", "a learned potential's quench of 6 small cells in LAMMPS (82 atoms): 192 s on 4 vCPUs (Intel Xeon).", "r²SCAN-D3 relaxation, 6 runs (76 to 82 atoms): 115 to 324 s each on 16 vCPUs (AMD EPYC, Intel Xeon).", "r²SCAN-D3 single point, 6 runs (76 to 82 atoms): 9 to 24 s each on 16 vCPUs (AMD EPYC, Intel Xeon).", "HSE06 single point, 6 runs (76 to 82 atoms): 29 to 40 s each on 16 vCPUs (AMD EPYC, Intel Xeon)."]}